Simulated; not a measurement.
{"property": "energy of slip along a plane", "host": "WSi2", "host_structure": "C11b", "slip": "slip by [1 0 0] on (0 1 1)", "series": ["The slip by [1 0 0] on (0 1 1) in C11b crystals", "Slip in C11b WSi2"], "definition": "It's the generalised stacking-fault energy: the excess over the perfect crystal, for each unit of area, as the crystal above a plane slips on that below. Its highest value is the unstable fault energy, and isn't a dislocation's Peierls barrier. On the straight path the atoms and the cell relax only along the normal. Its second half mirrors its first. On the free path they also relax sideways, at right angles to the vector. No atom relaxes along the vector, and the plane keeps its smallest cell, so a lower route may exist. Where the plane has unlike gaps between its layers of atoms, the curve is for one of them, which the structure shows.", "method": "r²SCAN, with plane waves and PAW, in a leaning periodic cell of 21 atoms with no vacuum, and one slip plane in its 21 Å. The learned potential PET-MAD mapped 121 shifts, up to 1.1 Å to either side of the straight path, in each of 2 gaps between atomic planes, and chose the gap. Its lowest route gave the free path's starts. The plane waves faded out smoothly about a cutoff of 330 eV, with Gaussian smearing of 0.2 eV, and energies are taken to zero width. It was relaxed on 10×7×2 k-points, and its energy is on 17×13×2 (generalised). The DFT code's search for lower electronic states ran on each final structure, and included magnetic ones. PBEsol, RPBE and LDA repeated the highest points as single points on r²SCAN's structures, at 330, 330 and 330 eV. The structures were scaled by 0.999 for PBEsol, 1.011 for RPBE and 0.993 for LDA, which brings the pure host to that functional's own volume. There is no spin–orbit coupling, and no vibration or temperature. Neighbours are listed out to 3.15 Å, or to 1.22 times the nearest one's distance if that is more.", "known_errors": "The energy of slip hasn't been checked against measurements. Cells half as long again moved six curves' tops by 0.3% on average. A search on a wider grid, with about four times the points, found no lower unbroken path for any of 20 curves drawn at random.", "geometry_r2SCAN": {"vector_in_the_printed_cells_ang": [-3.211, 0.0, 0.0], "its_length_ang": 3.211, "gap_between_the_atomic_planes_ang": 0.981}, "straight_path": {"highest_energy_mJ_per_m2": {"r2SCAN": 2138, "PBEsol": 2174, "RPBE": 1922, "LDA": 2170}, "agreement": "The methods agree on the sign. They span 252, or 12% of their mean size.", "its_share_of_the_vector": 0.5, "steepest_slope_r2SCAN_GPa": 23.12, "curve_r2SCAN": {"share_of_the_vector": [0.083, 0.167, 0.25, 0.333, 0.417, 0.5], "energy_mJ_per_m2": [297, 894, 1440, 1838, 2062, 2138], "restoring_stress_GPa": [19.72, 22.48, 17.89, 10.84, 5.38, 0.0], "expansion_along_the_normal_ang": [0.03, 0.11, 0.19, 0.28, 0.36, 0.38], "shortest_distance_across_the_plane_ang": ["W–Si 2.51", "Si–Si 2.46", "Si–Si 2.45", "Si–Si 2.44", "Si–Si 2.44", "Si–Si 2.44"]}, "at_the_highest_point_r2SCAN": {"on_the_coarser_mesh_mJ_per_m2": 2129, "nearest_inequivalent_atoms": [{"element": "W", "height_ang": -4.66, "neighbours_ang": "2 Si at 2.596, 3 Si at 2.605, 3 Si at 2.619, 2 Si at 2.643, 1 W at 3.157", "bader_charge_e": 0.1}, {"element": "Si", "height_ang": -3.65, "neighbours_ang": "2 W at 2.553, 1 Si at 2.586, 3 W at 2.619, 2 Si at 2.629, 2 Si at 2.637, 1 Si at 3.095", "bader_charge_e": -0.02}, {"element": "Si", "height_ang": -2.64, "neighbours_ang": "2 Si at 2.518, 3 W at 2.575, 1 Si at 2.586, 2 Si at 2.637, 2 W at 2.643", "bader_charge_e": -0.02}, {"element": "W", "height_ang": -1.75, "neighbours_ang": "2 Si at 2.553, 3 Si at 2.575, 3 Si at 2.594, 1 Si at 2.620", "bader_charge_e": 0.14}, {"element": "Si", "height_ang": -0.8, "neighbours_ang": "1 Si at 2.441, 2 Si at 2.518, 3 W at 2.594, 1 W at 2.620, 1 Si at 3.095", "bader_charge_e": -0.15}], "cell_ang": [[3.211, 0.0, 0.0], [1.606, 4.219, 0.0], [-1.606, -0.116, 21.173]], "atoms_ang": ["Si 1.606 0.581 0.477", "W 1.606 2.997 1.461", "Si 3.211 1.194 2.468", "Si 3.211 3.578 3.447", "W 1.606 1.775 4.423", "Si 0.000 -0.028 5.437", "Si 3.211 2.356 6.441", "W 1.606 0.553 7.334", "Si 1.606 2.969 8.281", "Si 1.606 1.134 9.889", "W 1.606 3.550 10.835", "Si 0.000 1.747 11.729", "Si 3.211 4.131 12.732", "W 1.606 2.328 13.746", "Si 0.000 0.525 14.722", "Si 0.000 2.909 15.702", "W 1.606 1.106 16.708", "Si 1.606 3.522 17.693", "Si 0.000 1.687 18.677", "W 3.211 4.103 19.671", "Si 1.606 2.300 20.666"]}}, "free_path": "It leapt 1.6 Å sideways between two points, past a ridge that wasn't calculated, so it gives no barrier.", "perfect_crystal_r2SCAN": {"space_group": "I4/mmm (139)", "unstrained_cell_to_which_the_indices_refer": {"a_ang": 3.211, "b_ang": 3.211, "c_ang": 7.804, "alpha": 90.0, "beta": 90.0, "gamma": 90.0}, "bulk_modulus_at_fixed_shape_and_sites_GPa": 237, "atoms": [{"element": "Si", "neighbours_ang": "1 Si at 2.578, 5 W at 2.611, 4 Si at 2.629", "bader_charge_e": -0.04}, {"element": "W", "neighbours_ang": "10 Si at 2.611", "bader_charge_e": 0.08}]}, "run_times": ["r²SCAN relaxation of the perfect crystal, in the DFT code (3 atoms): 45 s on 8 vCPUs (AMD EPYC).", "a search of paths of slip on the learned potential PET-MAD (12 atoms): 66 s on 16 vCPUs (AMD EPYC).", "r²SCAN single points of the perfect crystal, in the DFT code (21 atoms): 87 s on 8 vCPUs (AMD EPYC).", "r²SCAN relaxations and single points along a slip, in the DFT code, 3 runs (21 atoms): 142 to 1,420 s each on 16 vCPUs (AMD EPYC).", "PBEsol search for the perfect crystal's volume, in the DFT code (3 atoms): 11 s on 8 vCPUs (AMD EPYC).", "PBEsol single points on r²SCAN's structures, in the DFT code (21 atoms): 81 s on 16 vCPUs (AMD EPYC).", "RPBE search for the perfect crystal's volume, in the DFT code (3 atoms): 21 s on 8 vCPUs (AMD EPYC).", "RPBE single points on r²SCAN's structures, in the DFT code (21 atoms): 87 s on 16 vCPUs (AMD EPYC).", "LDA search for the perfect crystal's volume, in the DFT code (3 atoms): 15 s on 8 vCPUs (AMD EPYC).", "LDA single points on r²SCAN's structures, in the DFT code (21 atoms): 78 s on 16 vCPUs (AMD EPYC)."]}